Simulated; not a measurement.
{"material": "P4₂/mnm NiF₂(100) on P-3m1 HfS₂(0001)", "family": "junctions of semiconductors and insulators", "design": {"substrate": "HfS2", "film": "NiF2", "fit": 1}, "method": "One abrupt interface between two stoichiometric slabs in vacuum, at 0 K, with the film strained to the substrate. Indices are on the axes of each space group's standard setting. Each crystal was relaxed beforehand in r²SCAN+rVV10 in VASP. The learned potential PET-MAD ranked its faces and endings, and with D3 chose the arrangement, and but for magnetic metals and some other magnets set the film's thinning and inner displacements and each slab's far face, which DFT holds as they are. r²SCAN+rVV10 in our DFT code (PAW, 480 eV, dipole correction) relaxed up to 6 Å on each side of the interface, and the same atoms of each slab alone, for up to three pairs of endings. The values are those of the pair with the highest work of separation less the cost of its two cuts, which is the potential's less what the bare slabs gain in DFT. Band edges are those of the unstrained bulk crystals in HSE06, plus any spin–orbit shift from r²SCAN in VASP, lined up by the atoms' potentials in each slab's middle, and followed to the interface along any field there.", "check_against_measurements": {"summary": "The valence offsets were compared with published measurements on 103 pairs, whatever face was measured, and the conduction offsets on 40, many of them derived from measured gaps. They were 0.91 and 0.93 eV off (root mean square). Half of the valence offsets were within 0.38 eV, but 19 missed by over 1 eV, and the worst by 3.9 eV. Sorted afterwards, those with a face that is said to be made neutral by a partly filled plane, or with a warning of a field, did no better than predicting no change, and those with a gap of over 6 eV were about 1.2 eV off. The work and the dipole are unchecked. About a fifth of the library was added after this comparison: most of its magnets, ordered alloys and semimetals, every crystal of over 24 atoms, and those with Pr, Nd or a noble gas.", "properties": {"valence offset": {"bar": "missed, with a mean error in a change of 0.92 eV, against a bar of 0.35 and 1.76 for predicting no change", "least_change_taken_as_resolved": "0.95 eV"}, "conduction offset": {"bar": "missed, with a mean error in a change of 0.70 eV, against a bar of 0.35 and 1.42 for predicting no change", "least_change_taken_as_resolved": "0.95 eV"}}}, "warnings": ["HSE06 can miss a magnet's gap by over 1 eV. It makes those of iron(III)'s and chromium(III)'s oxides too wide, and those of manganese(II)'s compounds too narrow.", "Nothing tests how far the two crystals would react in time, or whether this interface could be grown. Other faces, endings or oxygen contents can give very different values."], "substrate": {"formula": "HfS2", "space_group": "P-3m1", "lattice_lengths_A": [3.63, 3.63, 5.885], "face": "(0001)", "cells_in_the_ending": 1, "outer_planes_before_relaxing": "S, Hf at 1.4 Å, S at 2.9 Å", "on_the_relaxed_bare_face": "each element's outermost atom lies at a depth of 0.0 Å for S and 1.4 Å for Hf", "hse06_gap_eV": 1.85, "r2scan_rvv10_gap_without_spin_orbit_coupling_eV": 1.33, "spin_orbit_coupling_included": true, "bare_ionisation_energy_eV": 6.81, "bare_electron_affinity_eV": 4.96}, "film": {"formula": "NiF2", "space_group": "P4_2/mnm", "lattice_lengths_A": [4.618, 4.618, 3.058], "face": "(100)", "cells_in_the_ending": 1, "outer_planes_before_relaxing": "F, Ni at 0.9 Å, F at 1.8 Å, F at 2.3 Å", "on_the_relaxed_bare_face": "each element's outermost atom lies at a depth of 0.0 Å for F and 0.9 Å for Ni", "space_group_note": "The group is that without the spins. The cell was relaxed in a magnetic order of lower symmetry.", "note": "The lattice lengths are the unstrained crystal's, and the bare levels the strained film's.", "hse06_gap_eV": 5.99, "r2scan_rvv10_gap_without_spin_orbit_coupling_eV": 3.04, "spin_orbit_coupling_included": false, "bare_ionisation_energy_eV": 9.32, "bare_electron_affinity_eV": 3.33}, "fit": "4 cells of NiF₂(100) on 5 of HfS₂(0001), with [001] along [1-100], in 57.1 Å² and 156 atoms; the film is strained by +2.8% and −1.8% in the plane and −0.1% along its normal", "values": {"valence_offset_eV": -2.04, "conduction_offset_eV": 2.1, "work_of_separation_J_per_m2": 0.27, "shortest_distance_across_A": 2.99, "interface_dipole_eV": 0.47, "alignment": "straddling (type I), with the lower conduction edge in HfS₂ and the higher valence edge in HfS₂"}, "standard_errors": {}, "definitions": {"valence_offset_eV": "The film's valence edge less the substrate's.", "conduction_offset_eV": "The film's conduction edge less the substrate's.", "work_of_separation_J_per_m2": "The energy to part the interface into two relaxed slabs, with the film still strained.", "shortest_distance_across_A": "The shortest distance between an atom of the substrate and one of the film.", "interface_dipole_eV": "How far joining raises the film's levels against the substrate's, from where a common vacuum level puts them."}, "search": ["the learned potential PET-MAD, with D3's dispersion, relaxed 32 placings, and has a work of separation of 0.24 J/m² for this one", "HfS₂ ends, before relaxing and in one cell of its face, in S, Hf at 1.4 Å, S at 2.9 Å", "NiF₂ ends, before relaxing and in one cell of its face, in F, Ni at 0.9 Å, F at 1.8 Å, F at 2.3 Å", "the potential has no spin, and was given Mg in place of Ni"], "other_endings": [], "bonding": "shortest distance across 2.99 Å (F–S, the film's atom first); contacts within 1.17 times their covalent radii and 0.7 Å of both atoms' shortest: none", "magnetism": ["bulk NiF₂ is antiferromagnetic, with 1.7 µB on Ni, which came lowest from 7 collinear starts in VASP's r²SCAN before it was relaxed, by 14 meV for each magnetic atom; longer and non-collinear orders weren't tried, and the real crystal's may differ", "in our DFT code's spheres, which differ from VASP's, its magnetic atoms nearest the interface have 1.7 µB on Ni, against 1.7 µB on Ni at the bare face; inside the slab they have 1.7 µB on Ni", "NiF₂'s cells are counted as magnetic ones, and its slab's moments needn't cancel", "with spins started as in the bulk, the joined cell has 0.0 µB, and its parts 0.0"], "moments_of_the_structures_atoms_bohr_magnetons": [-0.0, 0.0, -0.0, -0.0, 0.0, -0.0, 0.0, 0.0, 0.0, 0.0, 0.0, 0.0, -0.0, 0.0, -0.0, -0.0, 0.0, -0.0, 0.0, 0.0, 0.0, 0.0, 0.0, 0.0, -0.0, 0.0, -0.0, -0.0, 0.0, -0.0, 0.0, 0.0, 0.0, 0.0, 0.0, 0.0, -0.0, 0.0, -0.0, -0.0, 0.0, -0.0, 0.0, 0.0, 0.0, 0.0, 0.0, 0.0, -0.0, 0.0, -0.0, -0.0, 0.0, -0.0, 0.0, 0.0, 0.0, 0.0, 0.0, 0.0, -0.09, -1.68, -0.02, 0.02, 1.69, 0.03, -0.03, -1.7, -0.03, 0.03, 1.7, 0.03, -0.03, -1.7, -0.03, 0.03, 1.7, 0.03, -0.03, -1.7, -0.02, 0.02, 1.68, 0.08, -0.09, -1.68, -0.02, 0.02, 1.69, 0.03, -0.04, -1.7, -0.03, 0.03, 1.7, 0.03, -0.03, -1.7, -0.03, 0.03, 1.7, 0.03, -0.03, -1.7, -0.02, 0.02, 1.68, 0.08, -0.09, -1.68, -0.02, 0.02, 1.69, 0.03, -0.03, -1.7, -0.03, 0.03, 1.7, 0.03, -0.03, -1.7, -0.03, 0.03, 1.7, 0.03, -0.03, -1.7, -0.02, 0.02, 1.68, 0.09, -0.09, -1.68, -0.02, 0.02, 1.69, 0.03, -0.04, -1.7, -0.03, 0.03, 1.7, 0.03, -0.03, -1.7, -0.03, 0.03, 1.7, 0.03, -0.03, -1.7, -0.02, 0.02, 1.68, 0.09], "structure": {"cell_A": [[0.0, 6.287, 0.0], [-9.075, -3.144, 0.0], [0.0, 0.0, 56.0]], "symbols": "S Hf S S Hf S S Hf S S Hf S S Hf S S Hf S S Hf S S Hf S S Hf S S Hf S S Hf S S Hf S S Hf S S Hf S S Hf S S Hf S S Hf S S Hf S S Hf S S Hf S F Ni F F Ni F F Ni F F Ni F F Ni F F Ni F F Ni F F Ni F F Ni F F Ni F F Ni F F Ni F F Ni F F Ni F F Ni F F Ni F F Ni F F Ni F F Ni F F Ni F F Ni F F Ni F F Ni F F Ni F F Ni F F Ni F F Ni F F Ni F F Ni F F Ni F F Ni F F Ni F", "substrate_atoms": 60, "positions_from_the_learned_potential_A": [[-5.45, 1.04, 7.5], [-7.27, -0.01, 8.93], [-7.26, 2.09, 10.37], [-5.44, 1.05, 13.38], [-7.26, 0.0, 14.82], [-7.26, 2.1, 16.25], [-5.44, 1.05, 19.27], [-7.26, 0.0, 20.7], [-7.26, 2.1, 22.14], [-5.45, 1.01, 25.15], [-7.27, -0.02, 26.6], [-7.27, 2.09, 27.98], [-1.82, 1.04, 7.5], [-3.64, -0.01, 8.93], [-3.63, 2.09, 10.37], [-1.81, 1.05, 13.38], [-3.63, 0.0, 14.82], [-3.63, 2.1, 16.25], [-1.81, 1.05, 19.27], [-3.63, 0.0, 20.7], [-3.63, 2.1, 22.14], [-1.83, 1.03, 25.15], [-3.63, -0.02, 26.59], [-3.65, 2.08, 28.01], [-3.63, 4.18, 7.5], [-5.45, 3.13, 8.93], [-5.45, -1.06, 10.37], [-3.63, 4.19, 13.38], [-5.44, 3.14, 14.82], [-5.44, -1.05, 16.25], [-3.63, 4.19, 19.27], [-5.44, 3.14, 20.7], [-5.44, -1.05, 22.14], [-3.63, 4.18, 25.15], [-5.45, 3.12, 26.57], [-5.45, -1.07, 28.03], [-7.26, -2.1, 7.5], [-0.01, 6.27, 8.93], [-0.0, 2.09, 10.37], [-7.26, -2.1, 13.38], [0.0, 0.0, 14.82], [-0.0, 2.1, 16.25], [-7.26, -2.1, 19.27], [0.0, 0.0, 20.7], [-0.0, 2.1, 22.14], [-7.27, -2.1, 25.14], [-0.0, 6.27, 26.57], [-0.01, 2.07, 28.04], [-0.0, 4.18, 7.5], [-1.82, 3.13, 8.93], [-1.82, 5.23, 10.37], [-0.0, 4.19, 13.38], [-1.81, 3.14, 14.82], [-1.81, 5.24, 16.25], [-0.0, 4.19, 19.27], [-1.81, 3.14, 20.7], [-1.81, 5.24, 22.14], [-0.01, 4.16, 25.15], [-1.83, 3.12, 26.59], [-1.81, 5.22, 28.0], [-4.71, -1.07, 48.5], [-4.12, 3.65, 47.56], [-3.06, 5.22, 46.7], [-5.39, 3.65, 46.09], [-1.78, 5.22, 45.23], [-2.69, 3.65, 44.35], [-4.95, -1.07, 43.82], [-4.05, 3.65, 42.94], [-3.16, -1.07, 42.03], [-5.43, 3.65, 41.54], [-1.78, 5.22, 40.63], [-2.67, 3.65, 39.73], [-4.94, -1.07, 39.23], [-4.05, 3.65, 38.33], [-3.16, -1.07, 37.42], [-5.43, 3.65, 36.93], [-1.78, 5.22, 36.02], [-2.69, 3.65, 35.15], [-4.96, -1.07, 34.6], [-4.04, 3.65, 33.73], [-3.09, -1.06, 32.9], [-5.3, 3.65, 32.24], [-6.37, -1.07, 31.41], [-2.53, 3.64, 30.55], [-0.17, 5.22, 48.5], [-8.65, 0.5, 47.56], [-7.59, 2.08, 46.7], [-0.85, 3.65, 46.09], [-6.32, 2.08, 45.23], [-7.22, 0.51, 44.35], [-0.41, 5.22, 43.82], [-8.59, 0.5, 42.94], [-7.7, 2.08, 42.03], [-0.89, 3.65, 41.54], [-6.32, 2.08, 40.63], [-7.2, 0.5, 39.73], [-0.4, 5.22, 39.23], [-8.59, 0.5, 38.33], [-7.7, 2.08, 37.42], [-0.89, 3.65, 36.93], [-6.32, 2.08, 36.02], [-7.22, 0.5, 35.15], [-0.43, 5.22, 34.6], [-8.58, 0.5, 33.73], [-7.63, 2.08, 32.9], [-0.76, 3.66, 32.23], [-1.85, 5.22, 31.42], [-7.05, 0.5, 30.55], [-4.71, 2.07, 48.5], [-4.12, 0.5, 47.56], [-3.06, 2.08, 46.7], [-5.39, 0.51, 46.09], [-1.78, 2.08, 45.23], [-2.69, 0.51, 44.35], [-4.95, 2.08, 43.82], [-4.05, 0.5, 42.94], [-3.16, 2.08, 42.03], [-5.43, 0.51, 41.54], [-1.78, 2.08, 40.63], [-2.67, 0.5, 39.73], [-4.94, 2.07, 39.23], [-4.05, 0.5, 38.33], [-3.16, 2.08, 37.42], [-5.43, 0.51, 36.93], [-1.78, 2.08, 36.02], [-2.69, 0.5, 35.15], [-4.97, 2.08, 34.6], [-4.04, 0.51, 33.74], [-3.09, 2.08, 32.91], [-5.3, 0.51, 32.23], [-6.38, 2.08, 31.43], [-2.51, 0.52, 30.54], [-0.17, 2.07, 48.5], [-8.65, -2.64, 47.56], [-7.59, -1.07, 46.7], [-0.85, 0.51, 46.09], [-6.32, -1.06, 45.23], [-7.22, 3.65, 44.35], [-0.41, 2.08, 43.82], [-8.59, -2.64, 42.94], [-7.7, -1.07, 42.03], [-0.89, 0.51, 41.54], [-6.32, -1.07, 40.63], [-7.2, 3.65, 39.73], [-0.4, 2.07, 39.23], [-8.59, -2.64, 38.33], [-7.7, -1.07, 37.42], [-0.89, 0.51, 36.93], [-6.32, -1.07, 36.02], [-7.22, 3.65, 35.15], [-0.43, 2.08, 34.6], [-8.58, -2.64, 33.73], [-7.63, -1.07, 32.9], [-0.76, 0.5, 32.24], [-1.84, 2.08, 31.43], [-7.05, 3.65, 30.54]], "relaxed_positions_A": [[-5.45, 1.04, 7.5], [-7.27, -0.01, 8.93], [-7.26, 2.09, 10.37], [-5.44, 1.05, 13.38], [-7.26, 0.0, 14.82], [-7.26, 2.1, 16.25], [-5.44, 1.05, 19.27], [-7.26, 0.0, 20.7], [-7.26, 2.1, 22.14], [-5.45, 1.01, 25.17], [-7.27, -0.02, 26.62], [-7.27, 2.09, 28.01], [-1.82, 1.04, 7.5], [-3.64, -0.01, 8.93], [-3.63, 2.09, 10.37], [-1.81, 1.05, 13.38], [-3.63, 0.0, 14.82], [-3.63, 2.1, 16.25], [-1.81, 1.05, 19.27], [-3.63, 0.0, 20.7], [-3.63, 2.1, 22.14], [-1.83, 1.03, 25.16], [-3.64, -0.02, 26.61], [-3.65, 2.08, 28.03], [-3.63, 4.18, 7.5], [-5.45, 3.13, 8.93], [-5.45, -1.06, 10.37], [-3.63, 4.19, 13.38], [-5.44, 3.14, 14.82], [-5.44, -1.05, 16.25], [-3.63, 4.19, 19.27], [-5.44, 3.14, 20.7], [-5.44, -1.05, 22.14], [-3.64, 4.18, 25.16], [-5.45, 3.12, 26.58], [-5.45, -1.07, 28.06], [-7.26, -2.1, 7.5], [-0.01, 6.27, 8.93], [-0.0, 2.09, 10.37], [-7.26, -2.1, 13.38], [0.0, 0.0, 14.82], [0.0, 2.1, 16.25], [-7.26, -2.1, 19.27], [0.0, 0.0, 20.7], [0.0, 2.1, 22.14], [-7.26, -2.1, 25.15], [-0.0, 6.27, 26.58], [-0.02, 2.07, 28.06], [-0.0, 4.18, 7.5], [-1.82, 3.13, 8.93], [-1.82, 5.23, 10.37], [0.0, 4.19, 13.38], [-1.81, 3.14, 14.82], [-1.81, 5.24, 16.25], [0.0, 4.19, 19.27], [-1.81, 3.14, 20.7], [-1.81, 5.24, 22.14], [-0.01, 4.16, 25.16], [-1.83, 3.12, 26.6], [-1.8, 5.22, 28.03], [-4.7, -1.07, 48.5], [-4.11, 3.65, 47.56], [-3.05, 5.22, 46.71], [-5.38, 3.65, 46.1], [-1.77, 5.23, 45.23], [-2.68, 3.65, 44.35], [-4.94, -1.07, 43.83], [-4.04, 3.65, 42.94], [-3.16, -1.06, 42.04], [-5.42, 3.65, 41.54], [-1.77, 5.22, 40.64], [-2.66, 3.65, 39.73], [-4.93, -1.07, 39.24], [-4.04, 3.65, 38.33], [-3.16, -1.06, 37.42], [-5.42, 3.65, 36.93], [-1.77, 5.22, 36.02], [-2.69, 3.65, 35.15], [-4.95, -1.06, 34.58], [-4.03, 3.65, 33.71], [-3.07, -1.07, 32.89], [-5.31, 3.65, 32.21], [-6.33, -1.06, 31.39], [-2.58, 3.64, 30.56], [-0.17, 5.22, 48.5], [-8.65, 0.51, 47.56], [-7.59, 2.08, 46.71], [-0.84, 3.65, 46.1], [-6.31, 2.08, 45.23], [-7.22, 0.51, 44.35], [-0.4, 5.22, 43.83], [-8.58, 0.51, 42.94], [-7.69, 2.08, 42.04], [-0.89, 3.65, 41.54], [-6.31, 2.08, 40.64], [-7.2, 0.5, 39.73], [-0.39, 5.22, 39.24], [-8.58, 0.51, 38.33], [-7.69, 2.08, 37.42], [-0.89, 3.65, 36.93], [-6.31, 2.08, 36.02], [-7.23, 0.51, 35.16], [-0.42, 5.22, 34.58], [-8.57, 0.5, 33.71], [-7.62, 2.08, 32.88], [-0.78, 3.65, 32.22], [-1.81, 5.22, 31.4], [-7.11, 0.51, 30.55], [-4.7, 2.08, 48.5], [-4.11, 0.51, 47.56], [-3.05, 2.08, 46.71], [-5.38, 0.51, 46.1], [-1.77, 2.08, 45.23], [-2.68, 0.51, 44.35], [-4.94, 2.08, 43.83], [-4.04, 0.51, 42.94], [-3.16, 2.08, 42.04], [-5.42, 0.51, 41.54], [-1.77, 2.08, 40.64], [-2.66, 0.5, 39.73], [-4.93, 2.08, 39.24], [-4.04, 0.51, 38.33], [-3.16, 2.08, 37.42], [-5.42, 0.51, 36.93], [-1.77, 2.08, 36.02], [-2.69, 0.51, 35.16], [-4.95, 2.08, 34.58], [-4.03, 0.51, 33.71], [-3.06, 2.08, 32.9], [-5.32, 0.51, 32.21], [-6.34, 2.08, 31.41], [-2.58, 0.52, 30.56], [-0.17, 2.08, 48.5], [-8.65, -2.64, 47.56], [-7.59, -1.06, 46.71], [-0.84, 0.51, 46.1], [-6.31, -1.06, 45.23], [-7.22, 3.65, 44.35], [-0.4, 2.08, 43.83], [-8.58, -2.64, 42.94], [-7.69, -1.06, 42.04], [-0.89, 0.51, 41.54], [-6.31, -1.07, 40.64], [-7.2, 3.65, 39.73], [-0.39, 2.08, 39.24], [-8.58, -2.64, 38.33], [-7.69, -1.06, 37.42], [-0.89, 0.51, 36.93], [-6.31, -1.07, 36.02], [-7.23, 3.65, 35.16], [-0.42, 2.08, 34.58], [-8.57, -2.64, 33.71], [-7.62, -1.07, 32.88], [-0.78, 0.5, 32.21], [-1.79, 2.08, 31.41], [-7.11, 3.66, 30.55]], "largest_force_eV_per_A": 0.073}, "run_times": ["structure search with the learned potential PET-MAD and D3 (156 atoms): 370 s on 16 vCPUs (AMD EPYC).", "r²SCAN+rVV10 potentials and edges of a bulk crystal in our DFT code, 2 runs (3 to 6 atoms): 5 to 6 s each on 16 vCPUs (AMD EPYC).", "HSE06 band edges of a bulk crystal in our DFT code, 2 runs (3 to 6 atoms): 8 to 16 s each on 16 vCPUs (AMD EPYC, Intel Xeon).", "r²SCAN+rVV10 relaxation of a slab in our DFT code, 3 runs (60 to 156 atoms): 33 to 1,324 s each on 16 vCPUs (AMD EPYC, Intel Xeon).", "r²SCAN+rVV10 single point of a slab in our DFT code (156 atoms): 682 s on 60 vCPUs (Intel Xeon).", "r²SCAN+rVV10 single point of a slab in our DFT code, 2 runs (60 to 96 atoms): 48 to 264 s each on 16 vCPUs (AMD EPYC, Intel Xeon)."]}